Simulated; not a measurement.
{"material": "Cc Cu₂SiSe₃(010) on F-43m BP(110)", "family": "junctions of semiconductors and insulators", "design": {"substrate": "BP", "film": "Cu2SiSe3", "fit": 1}, "method": "One abrupt interface between two stoichiometric slabs in vacuum, at 0 K, with the film strained to the substrate. Indices are on the axes of each space group's standard setting. Each crystal was relaxed beforehand in r²SCAN+rVV10 in VASP. The learned potential PET-MAD ranked its faces and endings, and with D3 chose the arrangement, and but for magnetic metals and some other magnets set the film's thinning and inner displacements and each slab's far face, which DFT holds as they are. r²SCAN+rVV10 in our DFT code (PAW, 480 eV, dipole correction) relaxed up to 6 Å on each side of the interface, and the same atoms of each slab alone, for up to three pairs of endings. The values are those of the pair with the highest work of separation less the cost of its two cuts, which is the potential's less what the bare slabs gain in DFT. Band edges are those of the unstrained bulk crystals in HSE06, plus any spin–orbit shift from r²SCAN in VASP, lined up by the atoms' potentials in each slab's middle, and followed to the interface along any field there.", "check_against_measurements": {"summary": "The valence offsets were compared with published measurements on 103 pairs, whatever face was measured, and the conduction offsets on 40, many of them derived from measured gaps. They were 0.91 and 0.93 eV off (root mean square). Half of the valence offsets were within 0.38 eV, but 19 missed by over 1 eV, and the worst by 3.9 eV. Sorted afterwards, those with a face that is said to be made neutral by a partly filled plane, or with a warning of a field, did no better than predicting no change, and those with a gap of over 6 eV were about 1.2 eV off. The work and the dipole are unchecked. About a fifth of the library was added after this comparison: most of its magnets, ordered alloys and semimetals, every crystal of over 24 atoms, and those with Pr, Nd or a noble gas.", "properties": {"valence offset": {"bar": "missed, with a mean error in a change of 0.92 eV, against a bar of 0.35 and 1.76 for predicting no change", "least_change_taken_as_resolved": "0.95 eV"}, "conduction offset": {"bar": "missed, with a mean error in a change of 0.70 eV, against a bar of 0.35 and 1.42 for predicting no change", "least_change_taken_as_resolved": "0.95 eV"}}}, "known_limit": "Our DFT code often warns that a k-mesh, which is shifted off Γ, lacks the crystal's symmetry. For 107 bulk crystals with that warning, the HSE06 gaps were within 0.1 eV of VASP's. Its effect on the slabs is untested.", "warnings": ["Nothing tests how far the two crystals would react in time, or whether this interface could be grown. Other faces, endings or oxygen contents can give very different values."], "caution": "Some of these results are doubtful; see the notes after them.", "substrate": {"formula": "BP", "space_group": "F-43m", "lattice_lengths_A": [4.527, 4.527, 4.527], "face": "(110)", "cells_in_the_ending": 1, "outer_planes_before_relaxing": "BP, BP at 1.6 Å", "on_the_relaxed_bare_face": "each element's outermost atom lies at a depth of 0.0 Å for P and 0.5 Å for B", "hse06_gap_eV": 1.95, "r2scan_rvv10_gap_without_spin_orbit_coupling_eV": 1.38, "spin_orbit_coupling_included": false, "bare_ionisation_energy_eV": 6.09, "bare_electron_affinity_eV": 4.14}, "film": {"formula": "Cu2SiSe3", "space_group": "Cc", "lattice_lengths_A": [6.653, 11.686, 6.659], "face": "(010)", "cells_in_the_ending": 1, "outer_planes_before_relaxing": "CuSiSe₂, Cu₂Se₂ at 2.0 Å", "on_the_relaxed_bare_face": "each element's outermost atom lies at a depth of 0.0 Å for Se, 0.9 Å for Cu and 1.0 Å for Si", "note": "The lattice lengths are the unstrained crystal's, and the bare levels the strained film's.", "hse06_gap_eV": 1.41, "r2scan_rvv10_gap_without_spin_orbit_coupling_eV": 0.71, "spin_orbit_coupling_included": true, "bare_ionisation_energy_eV": 5.58, "bare_electron_affinity_eV": 4.17}, "fit": "2 cells of Cu₂SiSe₃(010) on 6 of BP(110), with [101] along [1-1-1], in 86.9 Å² and 264 atoms; the film is strained by +2.7% and +0.8% in the plane and −1.4% along its normal", "values": {"valence_offset_eV": 0.16, "conduction_offset_eV": -0.38, "work_of_separation_J_per_m2": 1.37, "shortest_distance_across_A": 2.03, "interface_dipole_eV": -0.35, "alignment": "straddling (type I), with the lower conduction edge in Cu₂SiSe₃ and the higher valence edge in Cu₂SiSe₃"}, "standard_errors": {}, "definitions": {"valence_offset_eV": "The film's valence edge less the substrate's.", "conduction_offset_eV": "The film's conduction edge less the substrate's.", "work_of_separation_J_per_m2": "The energy to part the interface into two relaxed slabs, with the film still strained.", "shortest_distance_across_A": "The shortest distance between an atom of the substrate and one of the film.", "interface_dipole_eV": "How far joining raises the film's levels against the substrate's, from where a common vacuum level puts them."}, "search": ["the learned potential PET-MAD, with D3's dispersion, relaxed 32 placings, and has a work of separation of 1.41 J/m² for this one", "BP ends, before relaxing and in one cell of its face, in BP, BP at 1.6 Å", "Cu₂SiSe₃ ends, before relaxing and in one cell of its face, in CuSiSe₂, Cu₂Se₂ at 2.0 Å"], "other_endings": [], "bonding": "shortest distance across 2.03 Å (Se–B, the film's atom first); contacts within 1.17 times their covalent radii and 0.7 Å of both atoms' shortest: Se–B 4.6 per nm² at 2.03–2.21 Å, Cu–B 1.2 per nm² at 2.04 Å, Si–B 1.2 per nm² at 2.12 Å, Cu–P 2.3 per nm² at 2.20–2.24 Å, Si–P 2.3 per nm² at 2.24–2.43 Å, Se–P 1.2 per nm² at 2.48 Å", "structure": {"cell_A": [[6.402, 4.527, 0.0], [-6.402, 9.054, 0.0], [0.0, 0.0, 57.6]], "symbols": "B P B P B P B P B P B P B P B P B P B P B P B P B P B P B P B P B P B P B P B P B P B P B P B P B P B P B P B P B P B P B P B P B P B P B P B P B P B P B P B P B P B P B P B P B P B P B P B P B P B P B P B P B P B P B P B P B P B P B P B P B P B P B P B P B P B P B P B P B P B P B P B P B P B P B P B P B P B P B P B P B P B P B P B P Se Se Si Cu Se Cu Cu Se Cu Si Se Se Se Se Si Cu Se Cu Cu Se Cu Si Se Se Se Se Si Cu Se Cu Cu Se Cu Si Se Se Se Se Si Cu Se Cu Cu Se Cu Si Se Se Se Se Si Cu Se Cu Cu Se Cu Si Se Se Se Se Si Cu Se Cu Cu Se Cu Si Se Se Se Se Si Cu Se Cu Cu Se Cu Si Se Se Se Se Si Cu Se Cu Cu Se Cu Si Se Se", "substrate_atoms": 168, "positions_from_the_learned_potential_A": [[-1.6, 6.56, 7.23], [-3.2, 5.61, 6.76], [-3.2, 4.53, 8.47], [-1.6, 7.95, 8.5], [-1.6, 6.79, 10.11], [-3.2, 5.66, 10.09], [-3.2, 4.53, 11.7], [-1.6, 7.92, 11.7], [-1.6, 6.79, 13.3], [-3.2, 5.66, 13.3], [-3.2, 4.53, 14.9], [-1.6, 7.92, 14.9], [-1.6, 6.79, 16.5], [-3.2, 5.66, 16.5], [-3.2, 4.53, 18.1], [-1.6, 7.92, 18.1], [-1.6, 6.79, 19.7], [-3.2, 5.66, 19.7], [-3.2, 4.53, 21.3], [-1.6, 7.92, 21.3], [-1.6, 6.78, 22.91], [-3.19, 5.65, 22.9], [-3.19, 4.53, 24.51], [-1.58, 7.91, 24.51], [-1.56, 6.81, 26.17], [-3.18, 5.67, 26.11], [-3.19, 4.52, 27.69], [-1.52, 7.92, 27.81], [-1.6, 11.08, 7.23], [-3.2, 10.14, 6.76], [-3.2, 9.06, 8.47], [4.8, 3.43, 8.5], [-1.6, 11.32, 10.11], [-3.2, 10.18, 10.09], [-3.2, 9.05, 11.7], [-1.6, 12.45, 11.7], [-1.6, 11.32, 13.3], [-3.2, 10.19, 13.3], [-3.2, 9.05, 14.9], [4.8, 3.4, 14.9], [-1.6, 11.32, 16.5], [-3.2, 10.19, 16.5], [-3.2, 9.05, 18.1], [4.8, 3.4, 18.1], [-1.6, 11.32, 19.7], [-3.2, 10.19, 19.7], [-3.2, 9.05, 21.3], [4.8, 3.4, 21.3], [-1.61, 11.32, 22.91], [-3.2, 10.18, 22.92], [-3.18, 9.05, 24.53], [4.78, 3.39, 24.52], [-1.59, 11.35, 26.17], [-3.2, 10.15, 26.17], [-3.2, 8.87, 27.76], [4.84, 3.49, 27.78], [1.6, 2.03, 7.23], [0.0, 1.09, 6.76], [0.0, 0.0, 8.47], [1.6, 3.43, 8.5], [1.6, 2.26, 10.11], [0.0, 1.13, 10.09], [0.0, 0.0, 11.7], [1.6, 3.4, 11.7], [1.6, 2.26, 13.3], [-0.0, 1.13, 13.3], [0.0, 0.0, 14.9], [1.6, 3.4, 14.9], [1.6, 2.26, 16.5], [-0.0, 1.13, 16.5], [0.0, 0.0, 18.1], [1.6, 3.4, 18.1], [1.6, 2.26, 19.7], [-0.0, 1.13, 19.7], [0.0, 0.0, 21.3], [1.6, 3.4, 21.3], [1.6, 2.25, 22.9], [-0.0, 1.13, 22.9], [-0.01, 13.57, 24.5], [1.61, 3.39, 24.49], [1.62, 2.24, 26.07], [0.01, 1.14, 26.08], [0.08, 0.09, 27.72], [1.58, 3.28, 27.72], [1.6, 6.56, 7.23], [0.0, 5.61, 6.76], [0.0, 4.53, 8.47], [1.6, 7.95, 8.5], [1.6, 6.79, 10.11], [0.0, 5.66, 10.09], [-0.0, 4.53, 11.7], [1.6, 7.92, 11.7], [1.6, 6.79, 13.3], [-0.0, 5.66, 13.3], [-0.0, 4.53, 14.9], [1.6, 7.92, 14.9], [1.6, 6.79, 16.5], [-0.0, 5.66, 16.5], [-0.0, 4.53, 18.1], [1.6, 7.92, 18.1], [1.6, 6.79, 19.7], [-0.0, 5.66, 19.7], [-0.0, 4.53, 21.3], [1.6, 7.92, 21.3], [1.61, 6.79, 22.9], [0.0, 5.66, 22.91], [0.0, 4.51, 24.51], [1.6, 7.92, 24.49], [1.57, 6.77, 26.08], [-0.01, 5.64, 26.13], [0.0, 4.4, 27.69], [1.6, 8.0, 27.59], [1.6, 11.08, 7.23], [0.0, 10.14, 6.76], [0.0, 9.06, 8.47], [-4.8, 7.95, 8.5], [1.6, 11.32, 10.11], [0.0, 10.18, 10.09], [-0.0, 9.05, 11.7], [-4.8, 7.92, 11.7], [1.6, 11.32, 13.3], [0.0, 10.19, 13.3], [-0.0, 9.05, 14.9], [-4.8, 7.92, 14.9], [-4.8, 6.79, 16.5], [0.0, 10.19, 16.5], [-0.0, 9.05, 18.1], [-4.8, 7.92, 18.1], [1.6, 11.32, 19.7], [0.0, 10.19, 19.7], [-0.0, 9.05, 21.3], [-4.8, 7.92, 21.3], [-4.79, 6.8, 22.89], [0.01, 10.2, 22.89], [-0.0, 9.05, 24.47], [-4.79, 7.94, 24.47], [1.59, 11.29, 26.01], [-0.02, 10.21, 26.02], [0.05, 9.15, 27.61], [-4.9, 7.83, 27.59], [4.8, 6.56, 7.23], [3.2, 5.61, 6.76], [3.2, 4.53, 8.47], [-1.6, 3.43, 8.5], [4.8, 6.79, 10.11], [3.2, 5.66, 10.09], [3.2, 4.53, 11.7], [-1.6, 3.4, 11.7], [-1.6, 2.26, 13.3], [3.2, 5.66, 13.3], [3.2, 4.53, 14.9], [-1.6, 3.4, 14.9], [-1.6, 2.26, 16.5], [3.2, 5.66, 16.5], [3.2, 4.53, 18.1], [-1.6, 3.4, 18.1], [-1.6, 2.26, 19.7], [3.2, 5.66, 19.7], [3.2, 4.53, 21.3], [-1.6, 3.4, 21.3], [-1.59, 2.26, 22.9], [3.21, 5.66, 22.91], [3.2, 4.53, 24.5], [-1.6, 3.38, 24.51], [4.78, 6.75, 26.09], [3.16, 5.65, 26.11], [3.21, 4.51, 27.73], [-1.66, 3.44, 27.58], [0.48, 1.5, 50.84], [3.56, 3.6, 50.7], [1.46, 3.32, 50.03], [4.75, 5.53, 49.92], [0.41, 4.86, 48.79], [-5.28, 9.48, 48.79], [-2.01, 4.85, 48.67], [-2.83, 9.35, 48.57], [1.09, 3.68, 46.82], [4.45, 6.06, 46.77], [0.32, 1.4, 46.74], [3.59, 3.79, 46.7], [-2.82, 9.44, 44.87], [0.33, 4.79, 44.81], [-1.93, 4.91, 44.81], [-5.3, 9.33, 44.79], [3.59, 3.66, 42.99], [4.38, 5.92, 42.95], [1.18, 3.66, 42.86], [0.39, 1.4, 42.82], [-2.1, 4.8, 41.02], [-5.13, 9.43, 41.0], [-2.87, 9.31, 41.0], [0.38, 4.91, 40.94], [0.38, 1.52, 39.11], [3.53, 3.65, 39.05], [1.27, 3.78, 39.05], [4.31, 5.93, 39.03], [0.39, 4.8, 37.23], [-5.22, 9.32, 37.19], [-2.02, 4.79, 37.1], [-2.81, 9.32, 37.06], [1.1, 3.67, 35.26], [4.47, 6.04, 35.24], [0.33, 1.39, 35.24], [3.58, 3.78, 35.18], [-2.75, 9.4, 33.31], [0.34, 4.84, 33.35], [-1.92, 4.93, 33.28], [-5.21, 9.42, 33.21], [3.63, 3.53, 31.55], [4.4, 5.75, 31.69], [1.21, 3.77, 31.39], [0.28, 1.61, 31.31], [-3.39, 5.48, 29.48], [0.97, 1.41, 29.15], [-3.35, 9.62, 29.63], [0.08, 5.09, 29.63], [0.48, 8.29, 50.84], [-2.85, 5.87, 50.7], [1.46, 10.11, 50.03], [-1.65, 7.79, 49.92], [0.41, 11.65, 48.79], [1.12, 7.21, 48.79], [-2.01, 11.64, 48.67], [3.58, 7.08, 48.57], [1.09, 10.47, 46.82], [-1.95, 8.32, 46.77], [0.32, 8.19, 46.74], [-2.82, 6.05, 46.7], [3.58, 7.17, 44.87], [0.33, 11.58, 44.81], [-1.93, 11.7, 44.81], [1.11, 7.06, 44.79], [-2.81, 5.93, 42.99], [-2.02, 8.19, 42.95], [1.18, 10.45, 42.86], [0.39, 8.19, 42.82], [-2.1, 11.59, 41.02], [1.27, 7.17, 41.0], [3.53, 7.05, 41.0], [0.38, 11.7, 40.94], [0.38, 8.31, 39.11], [-2.87, 5.92, 39.05], [1.27, 10.57, 39.05], [-2.09, 8.19, 39.03], [0.39, 11.59, 37.23], [1.18, 7.06, 37.19], [-2.02, 11.58, 37.1], [3.59, 7.06, 37.06], [1.1, 10.46, 35.26], [-1.93, 8.3, 35.24], [0.33, 8.18, 35.24], [-2.82, 6.04, 35.18], [3.54, 7.2, 33.35], [0.34, 11.66, 33.3], [-1.93, 11.59, 33.37], [1.08, 7.12, 33.27], [-2.85, 6.25, 31.67], [-1.42, 7.0, 29.81], [1.25, 10.17, 31.72], [0.45, 8.05, 31.19], [-1.79, 11.45, 29.66], [1.5, 6.87, 29.52], [3.55, 5.91, 29.37], [0.65, 10.67, 29.15]], "relaxed_positions_A": [[-1.6, 6.56, 7.23], [-3.2, 5.61, 6.76], [-3.2, 4.53, 8.47], [-1.6, 7.95, 8.5], [-1.6, 6.79, 10.11], [-3.2, 5.66, 10.09], [-3.2, 4.53, 11.7], [-1.6, 7.92, 11.7], [-1.6, 6.79, 13.3], [-3.2, 5.66, 13.3], [-3.2, 4.53, 14.9], [-1.6, 7.92, 14.9], [-1.6, 6.79, 16.5], [-3.2, 5.66, 16.5], [-3.2, 4.53, 18.1], [-1.6, 7.92, 18.1], [-1.6, 6.79, 19.7], [-3.2, 5.66, 19.7], [-3.2, 4.53, 21.3], [-1.6, 7.92, 21.3], [-1.6, 6.79, 22.91], [-3.2, 5.66, 22.91], [-3.19, 4.54, 24.52], [-1.59, 7.91, 24.52], [-1.56, 6.81, 26.16], [-3.18, 5.7, 26.14], [-3.19, 4.5, 27.66], [-1.53, 7.93, 27.82], [-1.6, 11.08, 7.23], [-3.2, 10.14, 6.76], [-3.2, 9.06, 8.47], [4.8, 3.43, 8.5], [-1.6, 11.32, 10.11], [-3.2, 10.18, 10.09], [-3.2, 9.05, 11.7], [-1.6, 12.45, 11.7], [-1.6, 11.32, 13.3], [-3.2, 10.19, 13.3], [-3.2, 9.05, 14.9], [4.8, 3.4, 14.9], [-1.6, 11.32, 16.5], [-3.2, 10.19, 16.5], [-3.2, 9.05, 18.1], [4.8, 3.4, 18.1], [-1.6, 11.32, 19.7], [-3.2, 10.19, 19.7], [-3.2, 9.05, 21.3], [4.8, 3.4, 21.3], [-1.6, 11.32, 22.91], [-3.19, 10.18, 22.91], [-3.18, 9.06, 24.52], [4.79, 3.39, 24.52], [-1.6, 11.36, 26.16], [-3.2, 10.16, 26.16], [-3.2, 8.9, 27.74], [4.84, 3.48, 27.8], [1.6, 2.03, 7.23], [0.0, 1.09, 6.76], [0.0, 0.0, 8.47], [1.6, 3.43, 8.5], [1.6, 2.26, 10.11], [0.0, 1.13, 10.09], [0.0, 0.0, 11.7], [1.6, 3.4, 11.7], [1.6, 2.26, 13.3], [0.0, 1.13, 13.3], [0.0, 0.0, 14.9], [1.6, 3.4, 14.9], [1.6, 2.26, 16.5], [0.0, 1.13, 16.5], [0.0, 0.0, 18.1], [1.6, 3.4, 18.1], [1.6, 2.26, 19.7], [0.0, 1.13, 19.7], [0.0, 0.0, 21.3], [1.6, 3.4, 21.3], [1.6, 2.26, 22.9], [-0.0, 1.13, 22.9], [-0.0, 13.57, 24.5], [1.61, 3.39, 24.5], [1.62, 2.25, 26.08], [0.02, 1.13, 26.08], [0.07, 0.09, 27.72], [1.57, 3.29, 27.74], [1.6, 6.56, 7.23], [0.0, 5.61, 6.76], [0.0, 4.53, 8.47], [1.6, 7.95, 8.5], [1.6, 6.79, 10.11], [0.0, 5.66, 10.09], [0.0, 4.53, 11.7], [1.6, 7.92, 11.7], [1.6, 6.79, 13.3], [0.0, 5.66, 13.3], [0.0, 4.53, 14.9], [1.6, 7.92, 14.9], [1.6, 6.79, 16.5], [0.0, 5.66, 16.5], [0.0, 4.53, 18.1], [1.6, 7.92, 18.1], [1.6, 6.79, 19.7], [0.0, 5.66, 19.7], [0.0, 4.53, 21.3], [1.6, 7.92, 21.3], [1.6, 6.79, 22.91], [-0.0, 5.65, 22.92], [-0.0, 4.51, 24.53], [1.6, 7.93, 24.51], [1.59, 6.77, 26.09], [0.0, 5.64, 26.14], [0.01, 4.42, 27.68], [1.59, 8.0, 27.6], [1.6, 11.08, 7.23], [0.0, 10.14, 6.76], [0.0, 9.06, 8.47], [-4.8, 7.95, 8.5], [1.6, 11.32, 10.11], [0.0, 10.18, 10.09], [0.0, 9.05, 11.7], [-4.8, 7.92, 11.7], [1.6, 11.32, 13.3], [0.0, 10.19, 13.3], [0.0, 9.05, 14.9], [-4.8, 7.92, 14.9], [-4.8, 6.79, 16.5], [0.0, 10.19, 16.5], [0.0, 9.05, 18.1], [-4.8, 7.92, 18.1], [1.6, 11.32, 19.7], [0.0, 10.19, 19.7], [0.0, 9.05, 21.3], [-4.8, 7.92, 21.3], [-4.8, 6.79, 22.89], [-0.0, 10.19, 22.9], [-0.01, 9.05, 24.49], [-4.79, 7.93, 24.47], [1.59, 11.3, 26.02], [-0.02, 10.22, 26.04], [0.05, 9.16, 27.64], [-4.88, 7.88, 27.57], [4.8, 6.56, 7.23], [3.2, 5.61, 6.76], [3.2, 4.53, 8.47], [-1.6, 3.43, 8.5], [4.8, 6.79, 10.11], [3.2, 5.66, 10.09], [3.2, 4.53, 11.7], [-1.6, 3.4, 11.7], [-1.6, 2.26, 13.3], [3.2, 5.66, 13.3], [3.2, 4.53, 14.9], [-1.6, 3.4, 14.9], [-1.6, 2.26, 16.5], [3.2, 5.66, 16.5], [3.2, 4.53, 18.1], [-1.6, 3.4, 18.1], [-1.6, 2.26, 19.7], [3.2, 5.66, 19.7], [3.2, 4.53, 21.3], [-1.6, 3.4, 21.3], [-1.6, 2.26, 22.91], [3.2, 5.66, 22.91], [3.19, 4.52, 24.5], [-1.61, 3.39, 24.52], [4.79, 6.73, 26.11], [3.17, 5.63, 26.12], [3.19, 4.49, 27.74], [-1.65, 3.42, 27.62], [0.46, 1.54, 50.85], [3.54, 3.64, 50.71], [1.44, 3.36, 50.04], [4.73, 5.57, 49.93], [0.39, 4.9, 48.8], [-5.3, 9.51, 48.8], [-2.03, 4.89, 48.68], [-2.84, 9.38, 48.58], [1.07, 3.72, 46.83], [4.44, 6.1, 46.78], [0.3, 1.44, 46.75], [3.57, 3.83, 46.71], [-2.84, 9.48, 44.88], [0.31, 4.83, 44.82], [-1.95, 4.95, 44.82], [-5.31, 9.36, 44.8], [3.57, 3.7, 43.0], [4.37, 5.96, 42.96], [1.16, 3.7, 42.87], [0.37, 1.44, 42.83], [-2.11, 4.84, 41.03], [-5.15, 9.47, 41.01], [-2.89, 9.35, 41.01], [0.36, 4.95, 40.95], [0.36, 1.55, 39.12], [3.51, 3.69, 39.06], [1.25, 3.81, 39.06], [4.29, 5.97, 39.04], [0.37, 4.83, 37.24], [-5.24, 9.36, 37.2], [-2.04, 4.83, 37.1], [-2.83, 9.36, 37.07], [1.09, 3.71, 35.27], [4.45, 6.08, 35.25], [0.31, 1.43, 35.25], [3.56, 3.82, 35.19], [-2.77, 9.45, 33.33], [0.33, 4.85, 33.33], [-1.93, 4.97, 33.29], [-5.22, 9.41, 33.25], [3.59, 3.54, 31.52], [4.34, 5.78, 31.62], [1.15, 3.73, 31.38], [0.25, 1.56, 31.31], [-3.34, 5.43, 29.47], [0.95, 1.4, 29.14], [-3.33, 9.63, 29.63], [0.07, 5.1, 29.65], [0.46, 8.33, 50.85], [-2.86, 5.9, 50.71], [1.44, 10.15, 50.04], [-1.67, 7.83, 49.93], [0.39, 11.69, 48.8], [1.11, 7.25, 48.8], [-2.03, 11.68, 48.68], [3.56, 7.12, 48.58], [1.07, 10.51, 46.83], [-1.97, 8.36, 46.78], [0.3, 8.23, 46.75], [-2.83, 6.09, 46.71], [3.56, 7.21, 44.88], [0.31, 11.62, 44.82], [-1.95, 11.74, 44.82], [1.09, 7.1, 44.8], [-2.83, 5.97, 43.0], [-2.04, 8.23, 42.96], [1.16, 10.49, 42.87], [0.37, 8.23, 42.83], [-2.11, 11.63, 41.03], [1.25, 7.21, 41.01], [3.51, 7.09, 41.01], [0.36, 11.74, 40.95], [0.36, 8.35, 39.12], [-2.89, 5.96, 39.06], [1.25, 10.6, 39.06], [-2.11, 8.23, 39.04], [0.37, 11.62, 37.24], [1.17, 7.09, 37.2], [-2.04, 11.62, 37.1], [3.57, 7.1, 37.07], [1.09, 10.5, 35.27], [-1.95, 8.34, 35.25], [0.31, 8.22, 35.25], [-2.84, 6.08, 35.19], [3.54, 7.23, 33.35], [0.34, 11.66, 33.28], [-1.94, 11.65, 33.37], [1.11, 7.1, 33.32], [-2.88, 6.3, 31.68], [-1.43, 7.0, 29.85], [1.17, 10.26, 31.54], [0.49, 8.04, 31.22], [-1.68, 11.4, 29.68], [1.5, 6.87, 29.53], [3.57, 5.94, 29.3], [0.69, 10.66, 29.13]], "largest_force_eV_per_A": 0.028}, "notes_on_the_results": {"warnings": ["The joined cell has rearranged, moving an atom of Cu in Cu₂SiSe₃ by 2.1 Å, and another search could end elsewhere."]}, "run_times": ["structure search with the learned potential PET-MAD and D3 (264 atoms): 928 s on 16 vCPUs (AMD EPYC).", "r²SCAN+rVV10 potentials and edges of a bulk crystal in our DFT code, 2 runs (2 to 12 atoms): 6 to 14 s each on 16 vCPUs (AMD EPYC, Intel Xeon).", "HSE06 band edges of a bulk crystal in our DFT code, 2 runs (2 to 12 atoms): 7 to 31 s each on 16 vCPUs (AMD EPYC, Intel Xeon).", "r²SCAN+rVV10 relaxation of a slab in our DFT code, 3 runs (96 to 264 atoms): 148 to 1,868 s each on 16 vCPUs (Intel Xeon).", "r²SCAN+rVV10 single point of a slab in our DFT code, 3 runs (96 to 264 atoms): 160 to 950 s each on 16 vCPUs (Intel Xeon)."]}